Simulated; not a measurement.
{"formula": "Ti5C4O", "space_group": "C2/m", "property": "orbital make-up of the electronic states", "method": {"name": "r²SCAN, with Löwdin's projections of the states", "program": "our DFT code", "known_error": "In our tests on 61 crystals, our DFT code and VASP agreed within 0.05 eV on a centre and 1 point on a share nine times in ten, but another choice of orbitals often changes a share by 10 to 60% of itself, and typically moves a centre by 0.1 eV, or by 0.3 for an early metal's d and 0.7 for a metal's p."}, "notes": ["Our DFT code projects the states on free atoms' orbitals, made orthogonal by Löwdin's method, and our own script averages over energy, so counts and shares are approximate.", "A shell's centre is the mean energy of the middle 80% of its filled states, over all its element's atoms, and its marks are the means around their 10% and 90% points. Its count includes its share of the bonds, so a formally empty shell has one too.", "What a shell has below the lowest energy that is counted, as in the 2s bands of N, O and F, is left out, so its count can be short.", "Energies are from the Fermi level, and states are counted down to −12 eV. A shell may have gaps between its marks, so its centre is a mean and needn't be a level. Weight in a distant band can pull a mark far out, and the centre too.", "Densities of states are of both spins, and are converged to about 5%, except beside narrow peaks and in dips. Those at the Fermi level are averaged over about 0.1 eV, so beside a steep edge they take in its tail.", "The rest of the states lies in shells that aren't named, such as most elements' outer s, or in no orbital, as between the atoms. Most metals' empty p shells aren't projected on, so their neighbours' counts and shares take in part of that weight."], "structure": {"cell": {"a": 10.122, "b": 3.048, "c": 7.486, "beta": 119.38}, "sites": [["Ti", "2a", 0, 0, 0], ["Ti", "4i", 0.2026, 0, 0.8066], ["Ti", "4i", 0.3961, 0, 0.6082], ["C", "4i", 0.201, 0, 0.3036], ["C", "4i", 0.3999, 0, 0.1024], ["O", "2c", 0, 0, 0.5]], "relaxed_in": "r²SCAN", "starting_structure": "a guess, made by putting other elements into another crystal's structure, and relaxing or resizing it with learned potentials"}, "values": {"filled_shells": {"Ti 3d": {"electrons_per_atom": 2.7, "centre_eV": -3.68, "lower_mark_eV": -8.7, "upper_mark_eV": -1.1}, "C 2p": {"electrons_per_atom": 3.4, "centre_eV": -3.6, "lower_mark_eV": -5.3, "upper_mark_eV": -2.0}, "O 2p": {"electrons_per_atom": 5.0, "centre_eV": -6.56, "lower_mark_eV": -7.3, "upper_mark_eV": -4.2}}, "states_at_the_fermi_level_per_eV_per_atom": 0.3, "mean_states_per_eV_per_atom_in_ranges_from_the_fermi_level": {"−1.5 to 0 eV": 0.16, "−0.3 to 0 eV": 0.25, "0 to 0.3 eV": 0.36, "0 to 1.5 eV": 0.47}, "shares_at_the_fermi_level_percent": {"Ti 3d": 80, "C 2p": 15, "O 2p": 4, "the rest": 2}, "states_at_the_fermi_level_per_eV_per_atom_of_its_element": {"Ti 3d": 0.48, "C 2p": 0.11, "O 2p": 0.11}}, "ground_state": {"method": "r²SCAN", "program": "our DFT code", "energy_above_hull_meV_per_atom": 7, "magnetic_order": "none"}, "notes_on_the_results": {"notes": ["Within 1.5 eV of the Fermi level the density of states, per eV and atom and averaged over about 0.1 eV, is highest (0.73) at the upper end of that range. Within 1.5 eV of the Fermi level it is lowest (0.11) at −1.10 eV."]}, "run_times": {"this_property": ["Our DFT code, r²SCAN single point with density of states (10 atoms, 13×13×13 k-mesh, 23×23×23 k-mesh for the density of states): 85 s on 16 vCPUs (AMD EPYC)."]}}